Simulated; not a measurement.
{"formula": "BaMn3Ge2", "space_group": "P6_3/mmc", "property": "magnetocrystalline anisotropy and orbital moments", "method": {"name": "r²SCAN with spin–orbit coupling, in the projected form, by second variation, summed by tetrahedra", "program": "dft", "known_error": "On 20 ferromagnetic metals in our tests, given their measured structures and orders, it had the measured easy direction for 16 and the anisotropy constant within a factor of two for 10, but another order can reverse its sign. r²SCAN has no unique form for spins that can tilt. On 60 random magnets with small cells, in the DFT code but with smearing, older PAW data and coarser k-meshes, the spin–orbit part in its multicollinear form, which we trust less, differed from the projected form's by a median of 21%, and had the other sign for 6. In the projected form, second variation came within 10% of self-consistent runs for 56 of the 58 of those that had both."}, "notes": ["The anisotropy field is 2K/M, the magnetic hardness is √(K/μ₀M²), and the bound on the energy product is for a coercivity as large as that field.", "The anisotropy is for 0 K, and includes the dipolar energy. We haven't tested the orbital moments against measurements.", "The remaining notes are on the crystal's structure and ground state.", "r²SCAN can give a metal moments that are too large, or that the real one lacks, and can choose the wrong order.", "r²SCAN's large moments on Mn made several metals' volumes over 5% too large in our tests."], "caution": "The crystal's structure or ground state is in some doubt; see the notes after the results.", "values": {"anisotropy_constant_MJ_per_m3": 0.79, "anisotropy_energy_meV_per_magnetic_atom": 0.21, "easy_axis": "c", "direction_is_clear_of_the_k_point_error": true, "anisotropy_field_T": 6.1, "magnetic_hardness_parameter": 3.06, "bound_on_the_energy_product_kJ_per_m3": 21, "spin_magnetisation_T": 0.33, "orbital_moments_μB": {"spins along c": {"Mn1": 0.011, "Mn2": 0.016}, "spins along a": {"Mn1": 0.009, "Mn2": 0.011}}}, "structure": {"cell": {"a": 4.349, "c": 15.722}, "sites": [["Ba", "2b", 0, 0, 0.25], ["Mn", "2a", 0, 0, 0], ["Mn", "4f", "1/3", "2/3", 0.0651], ["Ge", "4f", "1/3", "2/3", 0.6032]], "relaxed_in": "r²SCAN", "starting_structure": "a guess, made by putting other elements into a known structure and scaling its cell"}, "ground_state": {"method": "r²SCAN", "program": "dft", "energy_above_hull_meV_per_atom": 38, "magnetic_order": "ferrimagnetic", "kind_of_order_is_decided_in_this_method": false}, "notes_on_the_results": {"notes": ["In the calculated order, spins are opposed in all of the Mn1–Mn2 pairs at 2.71 Å and in none of the Mn2–Mn2 pairs at 3.24 Å. An element's sites are numbered as they come in the structure. The real crystal's pattern can be another.", "Spin–orbit coupling is added to the collinear state by second variation. In r²SCAN the spin moments within atomic spheres are Mn1 −4.00, Mn2 3.73, Ge −0.11 μB.", "The easy axis is c. Spins at right angles to it, along a, cost 0.212 meV per magnetic atom more, so K = 0.79 MJ/m³, to within about 0.01 from the k-points and how they are summed.", "In meV per magnetic atom, the energy along a less that along c is made of +0.156 from spin–orbit coupling in second variation with smearing, +0.005 from removing the smearing and +0.052 from the dipolar fields between the atoms (without a sample's shape). Half the change in each element's spin–orbit energy is Ba +0.035, Mn +0.124, Ge −0.003. That splits what two elements cause together equally between them, and would add up to the first part if second order were exact.", "Orbital moments are means over a site's atoms, projected on orthogonalised (Löwdin) atomic orbitals, in second variation, and positive where parallel to the atom's spin.", "The dipolar part is summed over the spin density of the run without spin–orbit coupling. It leaves out each atom's field on itself, taking an atom to be all the points that lie nearest to it. With touching spheres as the atoms, it would be +0.056 meV per magnetic atom, in place of +0.052.", "In its projected form, r²SCAN sees the spin density only along the direction that is being tested, so a tilt of the spins away from that direction has no exchange field.", "The finest k-mesh has 1,944 points. The directions' energies are summed on it by tetrahedra, which have no smearing but converge more slowly with the k-mesh. The density, the spin and orbital moments and the elements' shares have a Gaussian smearing of 0.1 eV. The PAW data and the cutoff, of 528 eV, are the defaults of the DFT code.", "The remaining notes are on the crystal's structure and ground state.", "The magnetic order is undecided, since the lowest states are too close to rank with confidence."]}, "run_times": {"this_property": ["r²SCAN single point (12 atoms, 243 k-points, spin-polarised): 36 s on 4 vCPUs (Intel Xeon).", "NumPy and SciPy, dipolar sum over the spin density: 14 s on 4 vCPUs (Intel Xeon).", "r²SCAN single point with force-theorem magnetic anisotropy, continued from the converged state (12 atoms, 243 k-points, 1,944-point k-mesh for the non-self-consistent bands, spin-polarised): 4.8 min on 4 vCPUs (Intel Xeon).", "Together these used 23 vCPU-minutes."]}}